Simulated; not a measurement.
{"material": "Fm-3m Ag(111) on P-3m1 CaMg₂N₂(0001)", "family": "metals on semiconductors and insulators", "design": {"substrate": "CaMg2N2", "film": "Ag", "fit": 1}, "method": "One abrupt interface between two stoichiometric slabs in vacuum, at 0 K, with the film strained to the substrate. Indices are on the axes of each space group's standard setting. Each crystal was relaxed beforehand in r²SCAN+rVV10 in VASP. The learned potential PET-MAD ranked its faces and endings, and with D3 chose the arrangement, and but for magnetic metals and some other magnets set the film's thinning and inner displacements and each slab's far face, which DFT holds as they are. r²SCAN+rVV10 in our DFT code (PAW, 480 eV, dipole correction) relaxed up to 6 Å on each side of the interface, and the same atoms of each slab alone, for up to three pairs of endings. The values are those of the pair with the highest work of separation less the cost of its two cuts, which is the potential's less what the bare slabs gain in DFT. Band edges are those of the unstrained bulk crystals in HSE06, plus any spin–orbit shift from r²SCAN in VASP, lined up by the atoms' potentials in each slab's middle, and followed to the interface along any field there.", "check_against_measurements": {"summary": "The barriers were compared with published measurements on 249 pairs, whatever face was measured and with a pair's two barriers related by its measured gap, and were 0.45 eV off for electrons and 0.53 for holes (root mean square), with the largest misses on wide gaps. Their differences between two substrates under one metal beat predicting none, though for electrons only narrowly without the gaps of over 5 eV, but those between two metals on one substrate didn't: they were 0.44 eV off against 0.38, though 70% of those measured at 0.2 eV or more had the right sign. The works were compared with those of 62 pairs, mostly from liquid drops on ceramics or glass and then raised by 28% (the median by which the solid metals' calculated surface energies exceed their liquids' measured surface tensions), and were 0.76 J/m² too high on average, most of all on nitrides, SiC and diamond, and their differences were worse than predicting none (1.04 against 0.54 J/m²). The dipole is unchecked. Where two metals' barriers were calculated to differ by 0.65 eV or more, the measured difference was typically a third of that, so a ranking of metals is the calculation's, and may not hold in real contacts. The 25 electron barriers that were calculated at 0.6 eV or less, with 1.5 eV or more for holes, were 0.5 eV too low on average. About a fifth of the library was added after this comparison: most of its magnets, ordered alloys and semimetals, every crystal of over 24 atoms, and those with Pr, Nd or a noble gas. Eleven electron barriers with those metals, seven of them Cr's, were then 0.77 eV off, or 0.43 without Cr on BN, which was 2.2 eV too low. Three more were stopped unfinished.", "properties": {"electron barrier": {"bar": "missed, with an error in a change of substrate of 0.63 eV, against a bar of 0.40 and 1.31 for predicting no change", "least_change_taken_as_resolved": "0.65 eV"}, "hole barrier": {"bar": "missed, with an error in a change of substrate of 0.80 eV, against a bar of 0.40 and 1.71 for predicting no change", "least_change_taken_as_resolved": "0.8 eV"}}, "failed": {"a barrier's change between two metals on one substrate": "an error of 0.44 eV, against a bar of 0.40 and 0.38 for predicting no change", "work of separation": "an error in a change of 1.04 J/m², against a bar of 0.45 and 0.54 for predicting no change"}}, "warnings": ["Nothing tests how far the two crystals would react in time, or whether this interface could be grown. Other faces, endings or oxygen contents can give very different values."], "caution": "Some of these results are doubtful; see the notes after them.", "substrate": {"formula": "CaMg2N2", "space_group": "P-3m1", "lattice_lengths_A": [3.523, 3.523, 6.041], "face": "(0001)", "cells_in_the_ending": 1, "outer_planes_before_relaxing": "Mg, N at 0.6 Å, Ca at 2.2 Å", "on_the_relaxed_bare_face": "each element's outermost atom lies at a depth of 0.0 Å for Mg, 0.6 Å for N and 2.2 Å for Ca", "hse06_gap_eV": 3.31, "r2scan_rvv10_gap_without_spin_orbit_coupling_eV": 2.78, "spin_orbit_coupling_included": false, "bare_ionisation_energy_eV": 3.78, "bare_electron_affinity_eV": 0.47}, "film": {"formula": "Ag", "space_group": "Fm-3m", "lattice_lengths_A": [4.083, 4.083, 4.083], "face": "(111)", "cells_in_the_ending": 1, "outer_planes_before_relaxing": "Ag, Ag at 2.4 Å", "note": "The lattice lengths are the unstrained crystal's, and the bare levels the strained film's.", "bare_work_function_eV": 4.46}, "fit": "13 cells of Ag(111) on 9 of CaMg₂N₂(0001), with [4-1-3] along [11-20], in 96.7 Å² and 200 atoms; the film is strained by +1.5% and +1.5% in the plane and −1.0% along its normal", "values": {"electron_barrier_eV": 2.52, "hole_barrier_eV": 0.79, "work_of_separation_J_per_m2": 1.06, "shortest_distance_across_A": 2.72, "interface_dipole_eV": 1.47}, "standard_errors": {}, "definitions": {"electron_barrier_eV": "The substrate's conduction edge less the Fermi level.", "hole_barrier_eV": "The Fermi level less the substrate's valence edge.", "work_of_separation_J_per_m2": "The energy to part the interface into two relaxed slabs, with the film still strained.", "shortest_distance_across_A": "The shortest distance between an atom of the substrate and one of the film.", "interface_dipole_eV": "How far joining raises the film's levels against the substrate's, from where a common vacuum level puts them."}, "search": ["the learned potential PET-MAD, with D3's dispersion, relaxed 32 placings, and has a work of separation of 1.31 J/m² for this one", "CaMg₂N₂ ends, before relaxing and in one cell of its face, in Mg, N at 0.6 Å, Ca at 2.2 Å"], "other_endings": [], "bonding": "shortest distance across 2.72 Å (Ag–Mg, the film's atom first); contacts within 1.17 times their covalent radii and 0.7 Å of both atoms' shortest: Ag–Mg 23.8 per nm² at 2.72–3.33 Å", "structure": {"cell_A": [[10.569, 0.0, 0.0], [-5.285, 9.153, 0.0], [0.0, 0.0, 43.2]], "symbols": "Mg N Ca N Mg Mg N Ca N Mg Mg N Ca N Mg Mg N Ca N Mg Mg N Ca N Mg Mg N Ca N Mg Mg N Ca N Mg Mg N Ca N Mg Mg N Ca N Mg Mg N Ca N Mg Mg N Ca N Mg Mg N Ca N Mg Mg N Ca N Mg Mg N Ca N Mg Mg N Ca N Mg Mg N Ca N Mg Mg N Ca N Mg Mg N Ca N Mg Mg N Ca N Mg Mg N Ca N Mg Mg N Ca N Mg Mg N Ca N Mg Mg N Ca N Mg Mg N Ca N Mg Mg N Ca N Mg Mg N Ca N Mg Mg N Ca N Mg Ag Ag Ag Ag Ag Ag Ag Ag Ag Ag Ag Ag Ag Ag Ag Ag Ag Ag Ag Ag Ag Ag Ag Ag Ag Ag Ag Ag Ag Ag Ag Ag Ag Ag Ag Ag Ag Ag Ag Ag Ag Ag Ag Ag Ag Ag Ag Ag Ag Ag Ag Ag Ag Ag Ag Ag Ag Ag Ag Ag Ag Ag Ag Ag Ag", "substrate_atoms": 135, "positions_from_the_learned_potential_A": [[1.76, 1.02, 7.46], [0.0, 2.04, 8.05], [0.01, 0.0, 9.66], [1.76, 1.02, 11.28], [0.0, 2.03, 11.83], [1.76, 1.02, 13.52], [-0.0, 2.03, 14.07], [0.0, 0.0, 15.69], [1.76, 1.02, 17.31], [-0.0, 2.03, 17.87], [1.76, 1.02, 19.57], [-0.0, 2.03, 20.08], [-0.0, 0.01, 21.74], [1.77, 1.03, 23.25], [0.0, 2.05, 23.96], [0.0, 4.07, 7.46], [-1.76, 5.09, 8.05], [-1.75, 3.06, 9.66], [0.0, 4.07, 11.28], [-1.76, 5.09, 11.83], [-0.0, 4.07, 13.52], [-1.76, 5.09, 14.07], [-1.76, 3.05, 15.69], [-0.0, 4.07, 17.31], [-1.76, 5.09, 17.87], [0.0, 4.07, 19.56], [-1.76, 5.09, 20.08], [-1.76, 3.05, 21.73], [0.01, 4.06, 23.26], [-1.77, 5.07, 23.96], [-1.76, 7.12, 7.46], [-3.52, 8.14, 8.05], [-3.52, 6.11, 9.66], [-1.76, 7.12, 11.28], [-3.52, 8.14, 11.83], [-1.76, 7.12, 13.52], [-3.52, 8.14, 14.07], [-3.52, 6.1, 15.69], [-1.76, 7.12, 17.31], [-3.52, 8.14, 17.87], [-1.76, 7.12, 19.56], [-3.52, 8.14, 20.08], [-3.52, 6.11, 21.73], [-1.77, 7.11, 23.25], [-3.54, 8.15, 23.96], [5.28, 1.02, 7.46], [3.52, 2.04, 8.05], [3.53, 0.0, 9.66], [5.29, 1.02, 11.28], [3.52, 2.03, 11.83], [5.28, 1.02, 13.52], [3.52, 2.03, 14.07], [3.52, 0.0, 15.69], [5.28, 1.02, 17.31], [3.52, 2.03, 17.87], [5.28, 1.02, 19.56], [3.52, 2.04, 20.08], [-1.76, 9.15, 21.74], [5.3, 1.0, 23.25], [3.56, 2.04, 23.96], [3.52, 4.07, 7.46], [1.76, 5.09, 8.05], [1.77, 3.06, 9.66], [3.52, 4.07, 11.28], [1.76, 5.09, 11.83], [3.52, 4.07, 13.52], [1.76, 5.09, 14.07], [1.76, 3.05, 15.69], [3.52, 4.07, 17.31], [1.76, 5.09, 17.87], [3.52, 4.07, 19.57], [1.76, 5.09, 20.09], [1.77, 3.04, 21.74], [3.54, 4.07, 23.29], [1.77, 5.07, 23.96], [1.76, 7.12, 7.46], [0.0, 8.14, 8.05], [0.01, 6.11, 9.66], [1.76, 7.12, 11.28], [0.0, 8.14, 11.83], [1.76, 7.12, 13.52], [-0.0, 8.14, 14.07], [-0.0, 6.1, 15.69], [1.76, 7.12, 17.31], [-0.0, 8.14, 17.87], [1.76, 7.12, 19.57], [0.0, 8.14, 20.08], [-0.0, 6.09, 21.74], [1.76, 7.1, 23.3], [-0.01, 8.1, 23.96], [8.81, 1.02, 7.46], [7.05, 2.04, 8.05], [7.05, 0.0, 9.66], [8.81, 1.02, 11.28], [7.05, 2.03, 11.83], [8.81, 1.02, 13.52], [7.05, 2.03, 14.07], [7.05, 0.0, 15.69], [8.81, 1.02, 17.31], [7.05, 2.03, 17.87], [8.81, 1.01, 19.57], [7.05, 2.04, 20.08], [1.75, 9.15, 21.74], [8.81, 1.02, 23.26], [7.06, 2.03, 23.96], [7.05, 4.07, 7.46], [5.29, 5.09, 8.05], [5.29, 3.06, 9.66], [7.05, 4.07, 11.28], [5.29, 5.09, 11.83], [7.05, 4.07, 13.52], [5.28, 5.09, 14.07], [5.28, 3.05, 15.69], [7.05, 4.07, 17.31], [5.28, 5.09, 17.87], [7.05, 4.07, 19.56], [5.29, 5.09, 20.09], [5.3, 3.05, 21.74], [7.05, 4.07, 23.25], [5.3, 5.09, 23.96], [5.28, 7.12, 7.46], [3.52, 8.14, 8.05], [3.53, 6.11, 9.66], [5.29, 7.12, 11.28], [3.52, 8.14, 11.83], [5.28, 7.12, 13.52], [3.52, 8.14, 14.07], [3.52, 6.1, 15.69], [5.28, 7.12, 17.31], [3.52, 8.14, 17.87], [5.28, 7.12, 19.56], [3.52, 8.14, 20.09], [3.52, 6.1, 21.75], [5.28, 7.13, 23.29], [3.51, 8.15, 23.96], [9.19, 1.52, 35.74], [-1.79, 3.16, 33.41], [7.56, 1.99, 31.09], [9.19, 1.52, 28.77], [-1.79, 3.14, 26.4], [6.34, 0.81, 35.74], [5.94, 2.45, 33.41], [4.71, 1.28, 31.09], [6.39, 0.84, 28.8], [5.84, 2.52, 26.47], [3.09, 7.85, 35.74], [7.97, 0.34, 33.41], [1.46, 8.32, 31.09], [3.12, 7.85, 28.67], [7.98, 0.42, 26.38], [3.5, 0.11, 35.74], [3.09, 1.75, 33.41], [1.87, 0.58, 31.09], [3.51, 0.12, 28.86], [2.96, 1.7, 26.58], [0.24, 7.15, 35.74], [-0.16, 8.79, 33.41], [-1.38, 7.62, 31.09], [0.29, 7.17, 28.76], [-0.16, 8.94, 26.55], [2.28, 5.04, 35.74], [1.87, 6.68, 33.41], [0.65, 5.51, 31.09], [2.26, 5.07, 28.68], [1.89, 6.81, 26.26], [-4.63, 8.56, 35.74], [0.25, 1.05, 33.41], [4.31, 9.03, 31.09], [-4.65, 8.5, 28.79], [0.25, 0.9, 26.49], [-2.6, 6.45, 35.74], [-3.01, 8.09, 33.41], [6.34, 6.91, 31.09], [-2.59, 6.4, 28.81], [-2.9, 8.04, 26.6], [-0.57, 4.33, 35.74], [-0.97, 5.97, 33.41], [-2.2, 4.8, 31.09], [-0.58, 4.35, 28.76], [-0.88, 6.06, 26.45], [1.46, 2.22, 35.74], [1.06, 3.86, 33.41], [-0.16, 2.69, 31.09], [1.41, 2.24, 28.81], [0.95, 3.81, 26.39], [5.12, 5.74, 35.74], [4.72, 7.38, 33.41], [3.49, 6.21, 31.09], [5.1, 5.7, 28.69], [4.85, 7.26, 26.3], [7.16, 3.63, 35.74], [6.75, 5.27, 33.41], [5.53, 4.1, 31.09], [7.16, 3.62, 28.77], [6.85, 5.23, 26.4], [4.31, 2.92, 35.74], [3.91, 4.57, 33.41], [2.68, 3.39, 31.09], [4.27, 2.95, 28.78], [3.76, 4.49, 26.29]], "relaxed_positions_A": [[1.76, 1.02, 7.46], [0.0, 2.04, 8.05], [0.01, 0.0, 9.66], [1.76, 1.02, 11.28], [0.0, 2.03, 11.83], [1.76, 1.02, 13.52], [0.0, 2.03, 14.07], [0.0, 0.0, 15.69], [1.76, 1.02, 17.31], [0.0, 2.03, 17.87], [1.76, 1.02, 19.57], [-0.0, 2.03, 20.12], [-0.0, 0.01, 21.74], [1.76, 1.03, 23.26], [0.0, 2.05, 23.96], [0.0, 4.07, 7.46], [-1.76, 5.09, 8.05], [-1.75, 3.06, 9.66], [0.0, 4.07, 11.28], [-1.76, 5.09, 11.83], [0.0, 4.07, 13.52], [-1.76, 5.09, 14.07], [-1.76, 3.05, 15.69], [0.0, 4.07, 17.31], [-1.76, 5.09, 17.87], [0.0, 4.07, 19.57], [-1.76, 5.08, 20.12], [-1.76, 3.05, 21.74], [0.01, 4.06, 23.28], [-1.77, 5.07, 23.96], [-1.76, 7.12, 7.46], [-3.52, 8.14, 8.05], [-3.52, 6.11, 9.66], [-1.76, 7.12, 11.28], [-3.52, 8.14, 11.83], [-1.76, 7.12, 13.52], [-3.52, 8.14, 14.07], [-3.52, 6.1, 15.69], [-1.76, 7.12, 17.31], [-3.52, 8.14, 17.87], [-1.76, 7.12, 19.57], [-3.52, 8.14, 20.12], [-3.52, 6.11, 21.74], [-1.77, 7.11, 23.26], [-3.53, 8.16, 23.95], [5.28, 1.02, 7.46], [3.52, 2.04, 8.05], [3.53, 0.0, 9.66], [5.29, 1.02, 11.28], [3.52, 2.03, 11.83], [5.28, 1.02, 13.52], [3.52, 2.03, 14.07], [3.52, 0.0, 15.69], [5.28, 1.02, 17.31], [3.52, 2.03, 17.87], [5.28, 1.02, 19.57], [3.52, 2.04, 20.11], [-1.76, 9.15, 21.74], [5.29, 1.01, 23.26], [3.55, 2.03, 23.95], [3.52, 4.07, 7.46], [1.76, 5.09, 8.05], [1.77, 3.06, 9.66], [3.52, 4.07, 11.28], [1.76, 5.09, 11.83], [3.52, 4.07, 13.52], [1.76, 5.09, 14.07], [1.76, 3.05, 15.69], [3.52, 4.07, 17.31], [1.76, 5.09, 17.87], [3.52, 4.07, 19.57], [1.76, 5.09, 20.12], [1.76, 3.04, 21.74], [3.54, 4.08, 23.31], [1.77, 5.07, 23.96], [1.76, 7.12, 7.46], [0.0, 8.14, 8.05], [0.01, 6.11, 9.66], [1.76, 7.12, 11.28], [0.0, 8.14, 11.83], [1.76, 7.12, 13.52], [0.0, 8.14, 14.07], [0.0, 6.1, 15.69], [1.76, 7.12, 17.31], [0.0, 8.14, 17.87], [1.76, 7.12, 19.57], [0.0, 8.14, 20.12], [-0.01, 6.09, 21.74], [1.76, 7.1, 23.32], [-0.02, 8.11, 23.95], [8.81, 1.02, 7.46], [7.05, 2.04, 8.05], [7.05, 0.0, 9.66], [8.81, 1.02, 11.28], [7.05, 2.03, 11.83], [8.81, 1.02, 13.52], [7.05, 2.03, 14.07], [7.05, 0.0, 15.69], [8.81, 1.02, 17.31], [7.05, 2.03, 17.87], [8.81, 1.02, 19.57], [7.05, 2.04, 20.12], [1.75, 9.16, 21.74], [8.8, 1.02, 23.28], [7.05, 2.03, 23.96], [7.05, 4.07, 7.46], [5.29, 5.09, 8.05], [5.29, 3.06, 9.66], [7.05, 4.07, 11.28], [5.29, 5.09, 11.83], [7.05, 4.07, 13.52], [5.28, 5.09, 14.07], [5.28, 3.05, 15.69], [7.05, 4.07, 17.31], [5.28, 5.09, 17.87], [7.05, 4.07, 19.57], [5.28, 5.09, 20.12], [5.3, 3.05, 21.74], [7.05, 4.07, 23.27], [5.31, 5.09, 23.97], [5.28, 7.12, 7.46], [3.52, 8.14, 8.05], [3.53, 6.11, 9.66], [5.29, 7.12, 11.28], [3.52, 8.14, 11.83], [5.28, 7.12, 13.52], [3.52, 8.14, 14.07], [3.52, 6.1, 15.69], [5.28, 7.12, 17.31], [3.52, 8.14, 17.87], [5.28, 7.12, 19.57], [3.52, 8.13, 20.12], [3.53, 6.1, 21.75], [5.27, 7.13, 23.32], [3.51, 8.15, 23.96], [9.2, 1.52, 35.71], [-1.77, 3.16, 33.38], [7.57, 1.99, 31.06], [9.2, 1.51, 28.75], [-1.8, 3.15, 26.42], [6.36, 0.81, 35.71], [5.95, 2.46, 33.38], [4.73, 1.28, 31.06], [6.39, 0.83, 28.78], [5.84, 2.53, 26.48], [3.1, 7.85, 35.71], [7.98, 0.34, 33.38], [1.48, 8.32, 31.06], [3.13, 7.84, 28.66], [7.99, 0.42, 26.4], [3.51, 0.11, 35.71], [3.11, 1.75, 33.38], [1.88, 0.58, 31.06], [3.51, 0.1, 28.84], [2.97, 1.71, 26.58], [0.26, 7.15, 35.71], [-0.15, 8.79, 33.38], [-1.37, 7.62, 31.06], [0.29, 7.17, 28.75], [-0.16, 8.94, 26.55], [2.29, 5.04, 35.71], [1.89, 6.68, 33.38], [0.66, 5.51, 31.06], [2.25, 5.06, 28.66], [1.88, 6.82, 26.27], [-4.62, 8.56, 35.71], [0.26, 1.05, 33.38], [4.32, 9.03, 31.06], [-4.64, 8.49, 28.77], [0.25, 0.91, 26.5], [-2.59, 6.45, 35.71], [-2.99, 8.09, 33.38], [6.35, 6.92, 31.06], [-2.59, 6.39, 28.79], [-2.91, 8.04, 26.59], [-0.55, 4.33, 35.71], [-0.96, 5.98, 33.38], [-2.18, 4.8, 31.06], [-0.58, 4.34, 28.75], [-0.89, 6.06, 26.47], [1.48, 2.22, 35.71], [1.07, 3.86, 33.38], [-0.15, 2.69, 31.06], [1.41, 2.24, 28.79], [0.94, 3.81, 26.4], [5.14, 5.74, 35.71], [4.73, 7.38, 33.38], [3.51, 6.21, 31.06], [5.1, 5.69, 28.67], [4.85, 7.26, 26.3], [7.17, 3.63, 35.71], [6.77, 5.27, 33.38], [5.54, 4.1, 31.06], [7.16, 3.61, 28.76], [6.85, 5.22, 26.43], [4.32, 2.93, 35.71], [3.92, 4.57, 33.38], [2.7, 3.39, 31.06], [4.27, 2.94, 28.77], [3.75, 4.5, 26.3]], "largest_force_eV_per_A": 0.033}, "notes_on_the_results": {"known_limit": "Against measurements of liquid metals on crystals with a gap, this method's works of separation did worse than predicting no change. They are those of ideal, clean faces, and can be many times the measured ones, above all on diamond, SiC and nitrides. "}, "run_times": ["structure search with the learned potential PET-MAD and D3 (200 atoms): 207 s on 16 vCPUs (AMD EPYC).", "r²SCAN+rVV10 potentials and edges of a bulk crystal in our DFT code (5 atoms): 5 s on 16 vCPUs (AMD EPYC).", "HSE06 band edges of a bulk crystal in our DFT code (5 atoms): 5 s on 16 vCPUs (AMD EPYC).", "r²SCAN+rVV10 relaxation of a slab in our DFT code, 3 runs (65 to 200 atoms): 103 to 749 s each on 16 vCPUs (AMD EPYC, Intel Xeon).", "r²SCAN+rVV10 single point of a slab in our DFT code (200 atoms): 376 s on 60 vCPUs (AMD EPYC).", "r²SCAN+rVV10 single point of a slab in our DFT code, 2 runs (65 to 135 atoms): 134 to 162 s each on 16 vCPUs (AMD EPYC)."]}